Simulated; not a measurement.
{"property": "ideal tensile strength", "host": "VN", "host_structure": "rock-salt", "load": "tension along [1 0 0]", "series": ["Ideal strengths of rock-salt VN", "The ideal strength of rock-salt crystals in tension along [1 0 0]"], "definition": "The crystal is stretched along [1 0 0], which is z, with its atoms and the other five stresses relaxed. The x axis is along [0 1 0]. The ideal strength is the first peak of the true stress against the engineering strain, along a path that keeps the cell's periodicity and the symmetry that the load leaves. It is an upper bound for a crystal with no defects, and real ones usually fail far below it.", "method": "r²SCAN, PBEsol and RPBE each relaxed the crystal and followed its own path, in VASP 6.6.1 (a patched build), in a cell of 2 atoms with 9,261 k-points and Methfessel–Paxton smearing of 0.2 eV. All values are from plane waves to 600 eV and the PAW datasets V_sv_GW and N_GW_new. Stresses were corrected for the basis's Pulay stress. An optimiser of ours relaxed whatever the load's symmetry leaves free, until what was left should change the stress by about 1% or 0.02 GPa, though a point, even the peak, can be some 6% high where the crystal is about to give way. The highest point was then nudged, within that symmetry, and relaxed again more tightly. A fall of under 2% or 0.12 GPa isn't counted as a peak. The peak is the highest calculated point, so its strain can be off by half a step, and its stress can be about 2% low. The runs had no spin. There is no spin–orbit coupling, zero-point motion or temperature.", "known_errors": "On the cases calculated so far, the main method missed its check against published measurements, most of them taken from abstracts or at second hand: the limit in tension should be at least the strength of the best whiskers, nanowires and sheets, and was 2.4 times that at the median of 31 axes. But it was over 10% below in 5, mostly fcc metals along [1 1 0], whose measurements are themselves doubtful. Over all, the order was right in 84% of the pairs whose measurements differ by over 30%. In a sample of cases, a finer k-mesh with less smearing moved most peaks by under 1%, but several metals' by up to 7%. Where a curve pauses, the mesh can also decide whether that pause counts as the first peak, and so change the value severalfold. Single points in a second code, our DFT code, on the same structures gave most peak stresses within 2%, and all over 1 GPa within 6%. A metal's first slope is less certain than its peak. ", "doubts": ["Some of these results are doubtful; see the notes after them."], "peak_stress_GPa": {"r2SCAN": 33.2, "PBEsol": 34.5, "RPBE": 26.8}, "agreement": "The methods span 7.7 GPa, or 24% of their mean size.", "strain_at_the_peak_percent": {"r2SCAN": 15.0, "PBEsol": 15.0, "RPBE": 15.0}, "how_the_path_ends": {"r2SCAN, PBEsol and RPBE": "The stress passes through a smooth peak."}, "earlier_instability": "Whether a distortion that the path forbids sets in earlier wasn't tested.", "peak_stress_over_modulus_under_this_load_r2SCAN": 0.058, "unstrained_crystal": {"space_group": "Fm-3m (225)", "conventional_cell_to_which_the_indices_refer": {"r2SCAN": {"a_ang": 4.099}, "PBEsol": {"a_ang": 4.073}, "RPBE": {"a_ang": 4.141}}, "modulus_under_this_load_from_the_elastic_constants_r2SCAN_GPa": 575, "the_same_from_a_parabola_through_the_path's_first_three_points_r2SCAN_GPa": 574, "structure_r2SCAN": {"cell_ang": [[2.05, 2.05, 0.0], [0.0, 2.05, 2.05], [2.05, 0.0, 2.05]], "atoms_ang": ["V 0.000 0.000 0.000", "N 2.050 2.050 2.050"]}}, "path_r2SCAN": {"columns": ["strain_percent", "stress_GPa", "energy_meV_per_atom", "volume_change_percent", "strain_along_x_percent", "strain_along_y_percent", "the_V–N_bond_that_stretches_most_ang"], "rows": ["0.0 | 0.01 | 0.0 | 0.0 | 0.0 | 0.0 | 2.05", "1.0 | 5.44 | 1.5 | 0.6 | -0.2 | -0.2 | 2.07", "2.5 | 12.5 | 8.8 | 1.5 | -0.5 | -0.5 | 2.101", "5.0 | 21.5 | 31.5 | 3.0 | -0.9 | -0.9 | 2.152", "7.5 | 27.4 | 63.8 | 4.6 | -1.4 | -1.4 | 2.203", "10.0 | 30.9 | 101.9 | 6.1 | -1.8 | -1.8 | 2.255", "12.5 | 32.7 | 143.2 | 7.7 | -2.1 | -2.1 | 2.306", "15.0 | 33.2 | 185.6 | 9.4 | -2.5 | -2.5 | 2.357", "17.5 | 32.8 | 227.7 | 11.0 | -2.8 | -2.8 | 2.408", "20.0 | 31.8 | 268.5 | 12.8 | -3.1 | -3.1 | 2.46"]}, "path_PBEsol_strain_percent_and_stress_GPa": "0.0 0.01; 1.0 5.78; 2.5 13.3; 5.0 22.7; 7.5 28.8; 10.0 32.3; 12.5 34.1; 15.0 34.5; 17.5 34.0; 20.0 33.0", "path_RPBE_strain_percent_and_stress_GPa": "0.0 0.0; 1.0 4.69; 2.5 10.7; 5.0 18.2; 7.5 22.9; 10.0 25.5; 12.5 26.7; 15.0 26.8; 17.5 26.3", "at_the_highest_stress_r2SCAN": {"space_group": "I4/mmm (139)", "stresses_xx_yy_zz_yz_xz_xy_GPa_tension_positive": [0.0, 0.0, 33.2, 0.0, 0.0, 0.0], "bonds_in_the_cell_with_their_lengths_unstrained_and_here_ang": ["2 V–N: 2.05 to 2.36", "4 V–N: 2.05 to 2.00"], "structure": {"cell_ang": [[1.999, 1.999, 0.0], [0.0, 1.999, 2.357], [1.999, 0.0, 2.357]], "atoms_ang": ["V 0.000 0.000 0.000", "N 1.999 1.999 2.357"]}}, "notes_on_the_results": {"doubts": ["In r²SCAN this structure is unstable, or nearly so, even with no load: its lowest phonon is 8.68i THz at q = (1, 0, 0), and its stiffness's least eigenvalue 149 GPa. So the values are those of a crystal that may distort only as far as its cell and symmetry allow.", "At the highest stress, r²SCAN has a state with moments of up to 1.3 μB that is 54.3 meV an atom lower. On the same structure its stress is about 24.6 GPa, against 33.2 without spin."]}, "run_times": ["r²SCAN relaxation of the crystal, in VASP (2 atoms): 240 s on 16 vCPUs (AMD EPYC).", "r²SCAN relaxations along the path, in VASP (2 atoms): 482 s on 16 vCPUs (Intel Xeon).", "r²SCAN single point at the peak, and a trial of moments, in VASP (2 atoms): 94 s on 16 vCPUs (Intel Xeon).", "r²SCAN phonons and stiffness of the unstrained crystal, in VASP (32 atoms): 2,431 s on 32 vCPUs (AMD EPYC).", "PBEsol relaxation of the crystal, in VASP (2 atoms): 30 s on 16 vCPUs (AMD EPYC).", "PBEsol relaxations along the path, in VASP (2 atoms): 219 s on 16 vCPUs (Intel Xeon).", "RPBE relaxation of the crystal, in VASP (2 atoms): 35 s on 16 vCPUs (Intel Xeon).", "RPBE relaxations along the path, in VASP (2 atoms): 291 s on 16 vCPUs (AMD EPYC)."]}